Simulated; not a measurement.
{"series": "Pairs of Ga on a site of Al with a defect on a site of N in wurtzite AlN, at the charge +1", "what_changes": "the partner", "about": "These values are gathered from the members' own records, and the series may have further members that aren't given here. A pair of members is compared in the methods that have both. The methods disagree on it if two put it in opposite orders, each by more than any stated margin, and it's otherwise too close to tell if one is within that margin. Signs are counted likewise. A percentage is null where the mean size is within the margin. Agreement between methods doesn't show that they're right.", "quantities": [{"quantity": "the relaxation volume with the Fermi level tied to the conduction band's edge, in Å³", "methods_and_checks": ["Plane-wave PAW DFT, from supercells' stresses, with each method on its own lattice. Against measurements, and as a share of their mean size, HSE06 missed the volumes of 12 dopants in Si, Ge, GaAs and diamond by 20% on average, the pressure shifts of 16 levels in Si, Ge, GaAs and InP by 19%, and the traceless dipoles of 6 defects in Si and diamond by 26%, with every clear sign right. Most of those levels' shifts are largely the band's own. No other host was checked, and so no oxide or nitride."], "members": [{"member": "C on a site of N", "HSE06": 13.3, "DD-r²SCAN": 13.3, "r²SCAN": 12.9}, {"member": "O on a site of N", "HSE06": 8.3, "DD-r²SCAN": 8.1, "r²SCAN": 8.1}, {"member": "S on a site of N", "HSE06": 20.8, "DD-r²SCAN": 20.7, "r²SCAN": 20.8}, {"member": "a vacancy of N", "HSE06": 7.8, "DD-r²SCAN": 7.7, "r²SCAN": 7.6}], "agreement": {"margin": 0.7, "all methods": {"on_each_member's_sign": {"agree": 4, "disagree": 0}, "on_each_pair's_order": {"agree": 5, "disagree": 0, "too_close_to_tell": 1}}, "DD-r²SCAN against HSE06": {"on_each_member's_sign": {"agree": 4, "disagree": 0}, "on_each_pair's_order": {"agree": 5, "disagree": 0, "too_close_to_tell": 1}, "mean_difference": -0.1, "mean_absolute_difference_as_percent_of_the_mean_size": 0.8, "mean_absolute_difference_in_changes_between_members_as_percent_of_their_mean_size": 1.4}, "r²SCAN against HSE06": {"on_each_member's_sign": {"agree": 4, "disagree": 0}, "on_each_pair's_order": {"agree": 5, "disagree": 0, "too_close_to_tell": 1}, "mean_difference": -0.2, "mean_absolute_difference_as_percent_of_the_mean_size": 1.6, "mean_absolute_difference_in_changes_between_members_as_percent_of_their_mean_size": 2.7}}}]}